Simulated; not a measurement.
{"material": "Fm-3m Ir(110) on Pnma LaAsTe(001)", "family": "metals on semiconductors and insulators", "design": {"substrate": "LaAsTe", "film": "Ir", "fit": 1}, "method": "One abrupt interface between two stoichiometric slabs in vacuum, at 0 K, with the film strained to the substrate. Indices are on the axes of each space group's standard setting. Each crystal was relaxed beforehand in r²SCAN+rVV10 in VASP. The learned potential PET-MAD ranked its faces and endings, and with D3 chose the arrangement, and but for magnetic metals and some other magnets set the film's thinning and inner displacements and each slab's far face, which DFT holds as they are. r²SCAN+rVV10 in our DFT code (PAW, 480 eV, dipole correction) relaxed up to 6 Å on each side of the interface, and the same atoms of each slab alone, for up to three pairs of endings. The values are those of the pair with the highest work of separation less the cost of its two cuts, which is the potential's less what the bare slabs gain in DFT. Band edges are those of the unstrained bulk crystals in HSE06, plus any spin–orbit shift from r²SCAN in VASP, lined up by the atoms' potentials in each slab's middle, and followed to the interface along any field there.", "check_against_measurements": {"summary": "The barriers were compared with published measurements on 249 pairs, whatever face was measured and with a pair's two barriers related by its measured gap, and were 0.45 eV off for electrons and 0.53 for holes (root mean square), with the largest misses on wide gaps. Their differences between two substrates under one metal beat predicting none, though for electrons only narrowly without the gaps of over 5 eV, but those between two metals on one substrate didn't: they were 0.44 eV off against 0.38, though 70% of those measured at 0.2 eV or more had the right sign. The works were compared with those of 62 pairs, mostly from liquid drops on ceramics or glass and then raised by 28% (the median by which the solid metals' calculated surface energies exceed their liquids' measured surface tensions), and were 0.76 J/m² too high on average, most of all on nitrides, SiC and diamond, and their differences were worse than predicting none (1.04 against 0.54 J/m²). The dipole is unchecked. Where two metals' barriers were calculated to differ by 0.65 eV or more, the measured difference was typically a third of that, so a ranking of metals is the calculation's, and may not hold in real contacts. The 25 electron barriers that were calculated at 0.6 eV or less, with 1.5 eV or more for holes, were 0.5 eV too low on average. About a fifth of the library was added after this comparison: most of its magnets, ordered alloys and semimetals, every crystal of over 24 atoms, and those with Pr, Nd or a noble gas. Eleven electron barriers with those metals, seven of them Cr's, were then 0.77 eV off, or 0.43 without Cr on BN, which was 2.2 eV too low. Three more were stopped unfinished.", "properties": {"electron barrier": {"bar": "missed, with an error in a change of substrate of 0.63 eV, against a bar of 0.40 and 1.31 for predicting no change", "least_change_taken_as_resolved": "0.65 eV"}, "hole barrier": {"bar": "missed, with an error in a change of substrate of 0.80 eV, against a bar of 0.40 and 1.71 for predicting no change", "least_change_taken_as_resolved": "0.8 eV"}}, "failed": {"a barrier's change between two metals on one substrate": "an error of 0.44 eV, against a bar of 0.40 and 0.38 for predicting no change", "work of separation": "an error in a change of 1.04 J/m², against a bar of 0.45 and 0.54 for predicting no change"}}, "known_limit": "Against measurements of liquid metals on crystals with a gap, this method's works of separation did worse than predicting no change. They are those of ideal, clean faces, and can be many times the measured ones, above all on diamond, SiC and nitrides.", "warnings": ["Spin–orbit coupling may close or invert LaAsTe's gap, which these edges don't allow for, so they may be out by a few tenths of an eV.", "Nothing tests how far the two crystals would react in time, or whether this interface could be grown. Other faces, endings or oxygen contents can give very different values."], "caution": "Some of these results are doubtful; see the notes after them.", "substrate": {"formula": "LaAsTe", "space_group": "Pnma", "lattice_lengths_A": [7.898, 4.183, 10.36], "face": "(001)", "cells_in_the_ending": 1, "outer_planes_before_relaxing": "LaTe, As at 1.2 Å, As at 2.0 Å", "on_the_relaxed_bare_face": "each element's outermost atom lies at a depth of 0.0 Å for Te, 0.5 Å for La and 1.2 Å for As", "hse06_gap_eV": 0.46, "r2scan_rvv10_gap_without_spin_orbit_coupling_eV": 0.27, "spin_orbit_coupling_included": true, "bare_ionisation_energy_eV": 4.17, "bare_electron_affinity_eV": 3.72}, "film": {"formula": "Ir", "space_group": "Fm-3m", "lattice_lengths_A": [3.833, 3.833, 3.833], "face": "(110)", "cells_in_the_ending": 1, "outer_planes_before_relaxing": "Ir, Ir at 1.4 Å, Ir at 2.7 Å", "note": "The lattice lengths are the unstrained crystal's, and the bare levels the strained film's.", "bare_work_function_eV": 4.91}, "fit": "6 cells of Ir(110) on 2 of LaAsTe(001), with [001] along [100], in 66.1 Å² and 114 atoms; the film is strained by +3.0% and +2.9% in the plane and −1.2% along its normal", "values": {"electron_barrier_eV": -0.14, "hole_barrier_eV": 0.59, "work_of_separation_J_per_m2": 2.71, "shortest_distance_across_A": 2.48, "interface_dipole_eV": 1.33}, "standard_errors": {"electron_barrier_eV": 0.2, "hole_barrier_eV": 0.2, "interface_dipole_eV": 0.2}, "definitions": {"electron_barrier_eV": "The substrate's conduction edge less the Fermi level.", "hole_barrier_eV": "The Fermi level less the substrate's valence edge.", "work_of_separation_J_per_m2": "The energy to part the interface into two relaxed slabs, with the film still strained.", "shortest_distance_across_A": "The shortest distance between an atom of the substrate and one of the film.", "interface_dipole_eV": "How far joining raises the film's levels against the substrate's, from where a common vacuum level puts them.", "standard_errors": "Rough allowances for tied endings, a field in a slab, charge in r²SCAN's bands or a semimetal's gap on the k-mesh. They aren't statistical, and leave out the method's own error."}, "search": ["the learned potential PET-MAD, with D3's dispersion, relaxed 32 placings, and has a work of separation of 2.54 J/m² for this one", "LaAsTe ends, before relaxing and in one cell of its face, in LaTe, As at 1.2 Å, As at 2.0 Å"], "other_endings": [], "bonding": "shortest distance across 2.48 Å (Ir–As, the film's atom first); contacts within 1.17 times their covalent radii and 0.7 Å of both atoms' shortest: Ir–As 4.5 per nm² at 2.48–2.76 Å, Ir–Te 6.1 per nm² at 2.49–2.72 Å, Ir–La 9.1 per nm² at 2.78–3.23 Å", "structure": {"cell_A": [[0.0, 7.898, 0.0], [-8.367, 0.0, 0.0], [0.0, 0.0, 50.4]], "symbols": "La Te As As Te La La Te As As Te La La Te As As Te La La Te As As Te La La Te As As Te La La Te As As Te La La Te As As Te La La Te As As Te La La Te As As Te La La Te As As Te La Ir Ir Ir Ir Ir Ir Ir Ir Ir Ir Ir Ir Ir Ir Ir Ir Ir Ir Ir Ir Ir Ir Ir Ir Ir Ir Ir Ir Ir Ir Ir Ir Ir Ir Ir Ir Ir Ir Ir Ir Ir Ir Ir Ir Ir Ir Ir Ir Ir Ir Ir Ir Ir Ir", "substrate_atoms": 60, "positions_from_the_learned_potential_A": [[-1.04, 5.45, 7.62], [-3.14, 3.26, 7.04], [-1.05, 0.6, 8.26], [-3.14, 7.23, 9.17], [-1.04, 4.53, 10.57], [-3.14, 2.13, 10.32], [-3.14, 6.13, 12.38], [-1.05, 0.73, 12.44], [-3.14, 3.25, 13.6], [-1.05, 4.65, 14.4], [-3.14, 7.17, 15.56], [-1.05, 1.76, 15.61], [-1.05, 5.71, 17.56], [-3.14, 3.22, 17.62], [-1.05, 0.7, 18.78], [-3.14, 7.2, 19.58], [-1.05, 4.68, 20.74], [-3.14, 2.18, 20.79], [-3.14, 6.13, 22.74], [-1.05, 0.73, 22.8], [-3.14, 3.25, 23.96], [-1.05, 4.65, 24.76], [-3.14, 7.17, 25.92], [-1.05, 1.76, 25.97], [-1.02, 5.72, 27.89], [-3.16, 3.29, 27.9], [-0.94, 0.58, 29.17], [-2.48, 6.9, 30.43], [-1.02, 4.38, 30.89], [-3.27, 1.95, 30.88], [-5.22, 5.45, 7.62], [-7.32, 3.26, 7.04], [-5.23, 0.6, 8.26], [-7.32, 7.23, 9.17], [-5.23, 4.53, 10.57], [-7.32, 2.13, 10.32], [-7.32, 6.13, 12.38], [-5.23, 0.73, 12.44], [-7.32, 3.25, 13.6], [-5.23, 4.65, 14.4], [-7.32, 7.17, 15.56], [-5.23, 1.76, 15.61], [-5.23, 5.71, 17.56], [-7.32, 3.22, 17.62], [-5.23, 0.7, 18.78], [-7.32, 7.2, 19.58], [-5.23, 4.68, 20.74], [-7.32, 2.18, 20.79], [-7.32, 6.13, 22.74], [-5.23, 0.73, 22.8], [-7.32, 3.25, 23.96], [-5.23, 4.65, 24.76], [-7.32, 7.17, 25.92], [-5.23, 1.76, 25.97], [-5.22, 5.72, 27.91], [-7.29, 3.32, 27.87], [-5.36, 0.39, 29.3], [-7.48, 7.06, 30.23], [-5.08, 5.44, 31.15], [-7.13, 2.08, 30.89], [-5.14, 7.61, 43.36], [-6.53, 1.68, 42.23], [-5.14, 7.61, 40.82], [-6.54, 1.68, 39.47], [-5.14, 7.61, 38.15], [-6.54, 1.68, 36.81], [-5.14, 7.61, 35.45], [-6.53, 1.67, 34.05], [-5.13, 7.55, 32.84], [-5.14, 3.66, 43.36], [-6.53, 5.63, 42.23], [-5.14, 3.66, 40.82], [-6.54, 5.63, 39.47], [-5.14, 3.66, 38.15], [-6.54, 5.64, 36.82], [-5.15, 3.65, 35.47], [-6.54, 5.64, 34.15], [-5.15, 3.61, 32.87], [-7.93, 7.61, 43.36], [-0.95, 1.68, 42.23], [-7.93, 7.61, 40.82], [-0.96, 1.68, 39.47], [-7.93, 7.61, 38.15], [-0.96, 1.67, 36.8], [-7.94, 7.61, 35.41], [-0.95, 1.64, 34.04], [-7.86, 7.57, 32.76], [-7.93, 3.66, 43.36], [-0.95, 5.63, 42.23], [-7.93, 3.66, 40.82], [-0.96, 5.63, 39.47], [-7.93, 3.66, 38.15], [-0.96, 5.63, 36.83], [-7.93, 3.66, 35.5], [-0.96, 5.69, 34.14], [-7.95, 3.74, 32.94], [-2.35, 7.61, 43.36], [-3.74, 1.68, 42.23], [-2.35, 7.61, 40.82], [-3.75, 1.68, 39.47], [-2.35, 7.61, 38.15], [-3.74, 1.68, 36.81], [-2.35, 7.62, 35.43], [-3.76, 1.66, 34.06], [-2.36, 7.58, 32.77], [-2.35, 3.66, 43.36], [-3.74, 5.63, 42.23], [-2.35, 3.66, 40.82], [-3.75, 5.63, 39.47], [-2.35, 3.66, 38.15], [-3.74, 5.64, 36.82], [-2.34, 3.66, 35.5], [-3.73, 5.64, 34.15], [-2.38, 3.69, 32.94]], "relaxed_positions_A": [[-1.04, 5.45, 7.62], [-3.14, 3.26, 7.04], [-1.05, 0.6, 8.26], [-3.14, 7.23, 9.17], [-1.04, 4.53, 10.57], [-3.14, 2.13, 10.32], [-3.14, 6.13, 12.38], [-1.05, 0.73, 12.44], [-3.14, 3.25, 13.6], [-1.05, 4.65, 14.4], [-3.14, 7.17, 15.56], [-1.05, 1.76, 15.61], [-1.05, 5.71, 17.56], [-3.14, 3.22, 17.62], [-1.05, 0.7, 18.78], [-3.14, 7.2, 19.58], [-1.05, 4.68, 20.74], [-3.14, 2.18, 20.79], [-3.14, 6.13, 22.74], [-1.05, 0.73, 22.8], [-3.14, 3.25, 23.96], [-1.05, 4.65, 24.76], [-3.14, 7.17, 25.92], [-1.05, 1.76, 25.97], [-1.04, 5.67, 27.89], [-3.19, 3.27, 27.88], [-1.02, 0.47, 29.17], [-2.67, 6.92, 30.42], [-0.99, 4.41, 30.87], [-3.18, 2.01, 30.91], [-5.22, 5.45, 7.62], [-7.32, 3.26, 7.04], [-5.23, 0.6, 8.26], [-7.32, 7.23, 9.17], [-5.23, 4.53, 10.57], [-7.32, 2.13, 10.32], [-7.32, 6.13, 12.38], [-5.23, 0.73, 12.44], [-7.32, 3.25, 13.6], [-5.23, 4.65, 14.4], [-7.32, 7.17, 15.56], [-5.23, 1.76, 15.61], [-5.23, 5.71, 17.56], [-7.32, 3.22, 17.62], [-5.23, 0.7, 18.78], [-7.32, 7.2, 19.58], [-5.23, 4.68, 20.74], [-7.32, 2.18, 20.79], [-7.32, 6.13, 22.74], [-5.23, 0.73, 22.8], [-7.32, 3.25, 23.96], [-5.23, 4.65, 24.76], [-7.32, 7.17, 25.92], [-5.23, 1.76, 25.97], [-5.24, 5.72, 27.96], [-7.27, 3.26, 27.88], [-5.15, 0.09, 29.97], [-7.75, 6.91, 30.41], [-5.2, 5.28, 31.09], [-7.19, 1.98, 30.91], [-5.17, 7.61, 43.37], [-6.57, 1.68, 42.24], [-5.18, 7.61, 40.83], [-6.57, 1.68, 39.47], [-5.18, 7.61, 38.16], [-6.58, 1.67, 36.8], [-5.18, 7.63, 35.39], [-6.58, 1.66, 34.06], [-5.18, 7.49, 32.68], [-5.17, 3.66, 43.37], [-6.57, 5.63, 42.24], [-5.18, 3.66, 40.83], [-6.57, 5.63, 39.47], [-5.18, 3.66, 38.16], [-6.57, 5.65, 36.81], [-5.18, 3.65, 35.51], [-6.58, 5.64, 34.15], [-5.18, 3.59, 32.92], [-7.96, 7.61, 43.37], [-0.99, 1.68, 42.24], [-7.96, 7.61, 40.83], [-0.99, 1.68, 39.47], [-7.97, 7.61, 38.16], [-0.99, 1.68, 36.79], [-7.96, 7.62, 35.43], [-1.0, 1.67, 34.06], [-7.97, 7.57, 32.79], [-7.96, 3.66, 43.37], [-0.99, 5.63, 42.24], [-7.96, 3.66, 40.83], [-0.99, 5.63, 39.47], [-7.97, 3.66, 38.16], [-0.99, 5.63, 36.82], [-7.95, 3.66, 35.5], [-1.0, 5.68, 34.18], [-7.97, 3.73, 32.94], [-2.39, 7.61, 43.37], [-3.78, 1.68, 42.24], [-2.39, 7.61, 40.83], [-3.78, 1.68, 39.47], [-2.39, 7.61, 38.16], [-3.78, 1.67, 36.8], [-2.4, 7.62, 35.43], [-3.78, 1.66, 34.06], [-2.4, 7.57, 32.79], [-2.39, 3.66, 43.37], [-3.78, 5.63, 42.24], [-2.39, 3.66, 40.83], [-3.78, 5.63, 39.47], [-2.39, 3.66, 38.16], [-3.78, 5.65, 36.81], [-2.4, 3.66, 35.51], [-3.77, 5.65, 34.15], [-2.38, 3.73, 32.95]], "largest_force_eV_per_A": 0.063}, "notes_on_the_results": {"warnings": ["The Fermi level has reached r²SCAN's own conduction band, whose carriers hold it back, so the barriers are less sure. The edges are read just behind the relaxed atoms.", "A negative barrier's size isn't reliable, since the edges were corrected after the charge had settled, and the k-mesh misses the band's extremum. It means that there is little or no barrier, and that the other is about the gap."]}, "run_times": ["structure search with the learned potential PET-MAD and D3 (114 atoms): 146 s on 16 vCPUs (AMD EPYC).", "r²SCAN+rVV10 potentials and edges of a bulk crystal in our DFT code (12 atoms): 10 s on 16 vCPUs (Intel Xeon).", "HSE06 band edges of a bulk crystal in our DFT code (12 atoms): 24 s on 16 vCPUs (AMD EPYC).", "r²SCAN+rVV10 relaxation of a slab in our DFT code, 3 runs (54 to 114 atoms): 107 to 947 s each on 16 vCPUs (Intel Xeon).", "r²SCAN+rVV10 single point of a slab in our DFT code, 3 runs (54 to 114 atoms): 32 to 620 s each on 16 vCPUs (Intel Xeon)."]}